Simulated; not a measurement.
{"material": "amorphous Al₄₀Y₃₇Si₂₃ oxide", "family": "silicate, aluminate and oxynitride glasses", "design": {"Al": 40, "Mg": 0, "Sr": 0, "La": 0, "Y": 37, "Sc": 0, "Ta": 0, "Ti": 0, "nitrogen": 0}, "nominal_atomic_percent": {"Al": 15.3, "Y": 14.15, "Si": 8.79, "O": 61.76}, "method": "One small cell of this glass, which a learned potential quenched from the melt. r²SCAN in the DFT code relaxed the atoms without spin, in a cell whose volume the potential had set, and HSE06 was run on the result. A gap lies between a cell's highest filled and lowest empty levels at Γ, so tail and defect states count. The formation energy is from the elements' crystals and O₂ and N₂ molecules, with no correction. The quench is many orders of magnitude faster than any real melt's, and the glass has no hydrogen or pores, so a deposited film may be denser or lighter. This composition may crystallise or unmix when it is really melted.", "check_against_measurements": "None of these values has been checked against measurements.", "atoms_in_the_cell": {"Al": 13, "O": 50, "Si": 7, "Y": 11}, "shows_crystalline_order": false, "formation_energy_ev_per_atom": -3.349, "r2scan_gap_ev": 4.941, "hse06_gap_ev": 5.97, "relaxation": {"converged": true, "steps": 6, "energy_change_ev": -0.079, "largest_force_left_ev_per_angstrom": 0.024}, "structure_from_the_learned_potential": {"cubic_cell_side_angstrom": 10.135, "positions_angstrom": {"Al": [[3.856, 6.168, 7.719], [3.145, 1.73, 4.532], [7.146, 8.553, 4.601], [4.115, 0.694, 10.055], [2.135, 4.419, 5.306], [2.515, 7.231, 2.197], [1.696, 2.26, 1.527], [7.656, 4.752, 3.71], [0.205, 4.862, 2.924], [9.118, 2.103, 2.341], [1.087, 9.763, 0.746], [3.53, 8.23, 9.538], [1.387, 6.946, 7.229]], "O": [[7.722, 5.274, 5.389], [6.224, 7.726, 3.409], [2.45, 7.057, 8.591], [3.86, 4.591, 8.548], [9.396, 4.017, 7.394], [2.834, 3.566, 0.788], [8.051, 2.552, 0.949], [3.949, 2.167, 8.912], [7.354, 9.709, 8.448], [0.332, 3.389, 1.977], [7.04, 2.885, 8.891], [6.885, 7.667, 6.163], [4.897, 1.267, 6.689], [7.441, 5.738, 7.95], [8.852, 8.873, 4.462], [7.004, 2.45, 5.917], [1.568, 3.015, 8.736], [2.669, 7.954, 3.836], [2.332, 8.305, 0.806], [4.882, 7.337, 8.612], [10.0, 1.131, 3.813], [0.26, 9.03, 2.237], [4.054, 6.406, 2.039], [0.519, 4.413, 4.626], [1.336, 8.418, 6.256], [8.312, 3.144, 3.602], [2.647, 2.215, 2.987], [5.85, 4.217, 0.782], [2.492, 2.756, 5.854], [8.164, 0.334, 2.383], [9.425, 5.183, 9.678], [3.354, 4.745, 4.127], [4.909, 1.958, 4.204], [2.687, 0.194, 5.234], [0.192, 1.286, 0.898], [5.6, 1.586, 0.696], [2.529, 0.813, 0.7], [3.976, 8.096, 5.99], [0.071, 8.988, 9.588], [2.427, 5.722, 6.48], [1.141, 6.154, 2.174], [9.813, 6.754, 7.55], [10.085, 1.162, 7.344], [8.732, 5.644, 2.617], [4.924, 9.252, 0.294], [5.281, 5.546, 6.509], [7.692, 7.733, 0.727], [3.438, 9.785, 8.54], [6.426, 10.019, 5.222], [5.994, 5.007, 3.304]], "Si": [[5.905, 1.389, 5.372], [9.406, 9.83, 3.27], [9.047, 5.416, 8.122], [6.861, 6.069, 6.473], [6.593, 2.863, 0.325], [2.999, 3.461, 9.331], [2.627, 8.71, 5.279]], "Y": [[5.512, 3.29, 7.504], [4.335, 3.724, 2.502], [9.724, 7.06, 0.824], [6.174, 6.415, 1.486], [5.472, 9.183, 7.41], [2.228, 1.185, 7.429], [9.279, 2.718, 5.562], [9.304, 9.254, 7.646], [9.547, 2.773, 9.308], [4.565, 6.532, 4.34], [7.071, 9.764, 0.515]]}}, "structure_relaxed_by_dft": {"cubic_cell_side_angstrom": 10.135, "positions_angstrom": {"Al": [[3.862, 6.183, 7.706], [3.136, 1.712, 4.52], [7.161, 8.546, 4.584], [4.12, 0.696, 10.068], [2.134, 4.413, 5.278], [2.504, 7.247, 2.193], [1.686, 2.274, 1.52], [7.641, 4.753, 3.701], [0.195, 4.873, 2.915], [9.112, 2.1, 2.327], [1.094, 9.777, 0.765], [3.533, 8.231, 9.536], [1.389, 6.931, 7.215]], "O": [[7.729, 5.269, 5.382], [6.25, 7.707, 3.397], [2.46, 7.071, 8.563], [3.861, 4.605, 8.547], [9.399, 4.007, 7.383], [2.84, 3.578, 0.789], [8.052, 2.527, 0.916], [3.957, 2.182, 8.912], [7.362, 9.735, 8.465], [0.317, 3.395, 1.973], [7.016, 2.867, 8.879], [6.904, 7.67, 6.173], [4.903, 1.247, 6.704], [7.448, 5.725, 7.941], [8.863, 8.897, 4.479], [6.999, 2.429, 5.913], [1.577, 3.018, 8.734], [2.666, 7.949, 3.848], [2.317, 8.309, 0.792], [4.884, 7.345, 8.619], [10.0, 1.152, 3.83], [0.272, 9.042, 2.258], [4.059, 6.448, 2.032], [0.51, 4.401, 4.613], [1.339, 8.421, 6.27], [8.296, 3.136, 3.597], [2.641, 2.215, 2.983], [5.882, 4.223, 0.786], [2.491, 2.751, 5.838], [8.177, 0.341, 2.393], [9.402, 5.171, 9.675], [3.351, 4.744, 4.103], [4.903, 1.965, 4.222], [2.687, 0.185, 5.244], [0.199, 1.287, 0.906], [5.587, 1.602, 0.709], [2.532, 0.821, 0.7], [3.977, 8.083, 5.997], [0.055, 9.006, 9.611], [2.424, 5.708, 6.464], [1.144, 6.156, 2.177], [9.817, 6.748, 7.563], [10.085, 1.147, 7.397], [8.715, 5.643, 2.608], [4.926, 9.247, 0.295], [5.288, 5.552, 6.496], [7.697, 7.741, 0.73], [3.445, 9.786, 8.543], [6.405, 10.004, 5.201], [5.977, 5.002, 3.311]], "Si": [[5.89, 1.374, 5.38], [9.415, 9.848, 3.287], [9.051, 5.403, 8.118], [6.868, 6.067, 6.467], [6.587, 2.859, 0.317], [3.007, 3.473, 9.331], [2.631, 8.701, 5.292]], "Y": [[5.502, 3.281, 7.49], [4.35, 3.697, 2.502], [9.722, 7.076, 0.843], [6.185, 6.417, 1.49], [5.478, 9.173, 7.418], [2.234, 1.197, 7.441], [9.272, 2.72, 5.533], [9.293, 9.239, 7.684], [9.545, 2.746, 9.295], [4.559, 6.545, 4.316], [7.065, 9.765, 0.547]]}}, "run_times": ["a learned potential's quench at 7 K/ps in LAMMPS, 4 melts to a run, 4 runs (400 atoms): 2,540 to 4,407 s each on 4 vCPUs (AMD EPYC, Intel Xeon).", "a learned potential's quench of 6 small cells in LAMMPS (81 atoms): 228 s on 4 vCPUs (AMD EPYC).", "r²SCAN relaxation, 6 runs (81 atoms): 26 to 80 s each on 16 vCPUs (AMD EPYC, Intel Xeon).", "r²SCAN single point, 6 runs (81 atoms): 8 to 11 s each on 16 vCPUs (AMD EPYC, Intel Xeon).", "HSE06 single point, 6 runs (81 atoms): 16 to 37 s each on 16 vCPUs (AMD EPYC, Intel Xeon)."]}